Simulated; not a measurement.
{"series": "Adsorption of compounds of Mo on fluorinated wurtzite ZnO(10-10), with 11.9 F per nm²", "what_changes": "the ligands", "about": "These values are gathered from the members' own records, and the series may have further members that aren't given here. A pair of members is compared in the methods that have both. The methods disagree on it if two put it in opposite orders, each by more than any stated margin, and it's otherwise too close to tell if one is within that margin. Signs are counted likewise. A percentage is null where the mean size is within the margin. Agreement between methods doesn't show that they're right.", "quantities": [{"quantity": "adsorption energy, in eV", "methods_and_checks": ["Plane-wave PAW DFT, with one adsorbate in a periodic slab's cell. A learned potential proposed the poses, r²SCAN+rVV10 relaxed the best, and the other functionals took its lowest structure, which they relaxed again on metals and left as it was elsewhere, so another form may be lower in them. Each value is for the lowest structure found in which the adsorbate stays whole, counted from the clean slab and the free adsorbate, and is negative for binding. A member that reacted in every start, or in effect in its lowest structure, is missing. Reactions weren't searched for and no barrier was calculated, so a member with no remark on a lower product may be only metastable too. Members can also differ in their cell, as each one's coverage shows, and unlike surfaces in their slab's thickness and in how fully they're ended."], "members": [{"member": "MoO2Cl2", "note": "0.7 per nm²; Mo bonded to the surface's O at 1.91 Å, with 1 Mo–Cl bond much stretched, with 2 Zn–F and 1 Zn–O bonds of the slab opened; counted from a metastable form of the clean slab; the search also met a lower product of a reaction, at -1.87 eV in r²SCAN+rVV10; its class is unchecked against measurements; its own record has a doubt", "r²SCAN+rVV10": -1.62, "rev-vdW-DF2": -0.7, "RPBE-D3": -0.22, "HSE06-D3": -1.13, "ωB97M-V": -1.3}, {"member": "MoCl5", "note": "0.7 per nm²; Mo bonded to the surface's O at 1.68 Å, with 1 Mo–Cl bond much stretched, with 4 Zn–O bonds of the slab opened, reaching below the outermost atoms; counted from a metastable form of the clean slab; the search also met a lower product of a reaction, at -2.59 eV in r²SCAN+rVV10; its class is unchecked against measurements; its own record has a doubt", "r²SCAN+rVV10": -2.27, "rev-vdW-DF2": -1.63, "RPBE-D3": -1.63, "HSE06-D3": -2.31, "ωB97M-V": -2.53}, {"member": "MoF6", "note": "0.7 per nm²; Mo bonded to the surface's O at 1.70 Å, with 1 Mo–F bond much stretched, with 3 Zn–O bonds of the slab opened, reaching below the outermost atoms; counted from a metastable form of the clean slab; the search also met a lower product of a reaction, at -1.88 eV in r²SCAN+rVV10; its class is unchecked against measurements; its own record has a doubt", "r²SCAN+rVV10": -1.22, "rev-vdW-DF2": -0.31, "RPBE-D3": -0.02, "HSE06-D3": -0.81, "ωB97M-V": -1.26}, {"member": "Mo(CO)6", "note": "0.7 per nm²; no bond to the surface; counted from a metastable form of the clean slab; its class is unchecked against measurements", "r²SCAN+rVV10": -0.75, "rev-vdW-DF2": -0.44, "RPBE-D3": -0.52, "HSE06-D3": -0.69, "ωB97M-V": -0.73}], "agreement": {"margin": 0.05, "all methods": {"on_each_member's_sign": {"agree": 3, "disagree": 0, "too_close_to_tell": 1}, "on_each_pair's_order": {"agree": 3, "disagree": 2, "too_close_to_tell": 1}}, "rev-vdW-DF2 against r²SCAN+rVV10": {"on_each_member's_sign": {"agree": 4, "disagree": 0}, "on_each_pair's_order": {"agree": 5, "disagree": 1}, "mean_difference": 0.695, "mean_absolute_difference_as_percent_of_the_mean_size": 47.4, "mean_absolute_difference_in_changes_between_members_as_percent_of_their_mean_size": 42.3}, "RPBE-D3 against r²SCAN+rVV10": {"on_each_member's_sign": {"agree": 3, "disagree": 0, "too_close_to_tell": 1}, "on_each_pair's_order": {"agree": 4, "disagree": 2}, "mean_difference": 0.868, "mean_absolute_difference_as_percent_of_the_mean_size": 59.2, "mean_absolute_difference_in_changes_between_members_as_percent_of_their_mean_size": 82.1}, "HSE06-D3 against r²SCAN+rVV10": {"on_each_member's_sign": {"agree": 4, "disagree": 0}, "on_each_pair's_order": {"agree": 6, "disagree": 0}, "mean_difference": 0.23, "mean_absolute_difference_as_percent_of_the_mean_size": 17.1, "mean_absolute_difference_in_changes_between_members_as_percent_of_their_mean_size": 39.1}, "ωB97M-V against r²SCAN+rVV10": {"on_each_member's_sign": {"agree": 4, "disagree": 0}, "on_each_pair's_order": {"agree": 5, "disagree": 0, "too_close_to_tell": 1}, "mean_difference": 0.01, "mean_absolute_difference_as_percent_of_the_mean_size": 10.9, "mean_absolute_difference_in_changes_between_members_as_percent_of_their_mean_size": 36.3}}}]}